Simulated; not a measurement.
{"title": "Ordered monolayers of R–PO(OH)₂ (R = 12,12,12-trifluorododecyl) on bare Ag(111)", "method": "Plane-wave PAW DFT in VASP 6.6.1, at 0 K with no vibrations. rev-vdW-DF2 relaxed the structures, and r²SCAN+rVV10, optB88-vdW and BEEF-vdW are single points on those. The three vdW-DFs use VASP's recommended PAW datasets at 500 eV, and r²SCAN+rVV10 harder ones at 600 eV. The single points have real-space projectors, a dipole correction and on a metal a finer mesh of k-points than the relaxations. Smearing is Gaussian, of 0.15 eV on a metal and otherwise 0.03, and energies are extrapolated to none. At each density, rigid molecules with extended chains were packed from random starts, the learned potential PET-MAD-S with D3 relaxed and varied the best of those, and DFT relaxed the lowest few. The free molecule is the lowest of up to four conformers, with its chain extended. A second search on the potential began from the lowest arrangements of the heads and their protons that it had found with ethyl tails.", "known_errors": "This kind of calculation missed our marks against measured monolayers, each of which was compared at its measured density, or else at the one with the lowest energy per molecule. For 33 layers the change of work function was off by 0.5 to 0.6 eV (69 to 87%, by the functional), mostly too negative, which is about as poor as guessing one value. Only 8 of those were measured from a clean face, and there rev-vdW-DF2 was off by 0.4 eV (56%). The tilts of 22 were off by 23° (109%), mostly too large. The thicknesses of 13 were off by 18%, and the densities of 18 by 19%, both mostly too small. The energies are unchecked. A second, harder search of 55 random layers found a packing over 0.1 eV lower for 3 of them, by up to 0.3 eV (16%). It moved their changes of work function, which depend strongly on the packing, by about 0.14 eV (12%) on average, and by up to 1.6 eV. Finer k-points moved 16 layers' energies by at most 0.02 eV (0.3% on average). The layer is a perfect crystal with at most three molecules in its cell, on a flat face. So small a cell can space the heads unevenly, which overstates a layer's crowding. A real layer has disordered chains, domains and pinholes, and may rebuild the face, as thiolates do on Cu, Ag and Au by binding adatoms. The search started from the stated form of the head, with acidic protons free to move, so another form may be lower. No barrier to forming the layer, or to its falling apart, was calculated. The energies leave out the entropy that a gas loses on binding, and any solvent, so they don't by themselves say which density forms. ", "face": {"name": "bare Ag(111)", "made": "The slab was cut from the bulk crystal, with 4 atomic layers. The lowest 2 are held at the bulk's places. It keeps the lattice constants of r²SCAN+rVV10, and was relaxed again in each layer's own cell."}, "molecule": {"formula": "C₁₂H₂₄F₃O₃P", "smiles": "OP(=O)(O)CCCCCCCCCCCC(F)(F)F", "R": "12,12,12-trifluorododecyl"}, "equation": "R–PO(OH)₂ → RPO₃H* + ½ H₂", "notation": "* marks what is on the face, and a negative energy is downhill from the clean face and the gas. A tilt is from the face's normal, and the thickness runs from the clean face's highest atom to each molecule's highest, both other than H, and is averaged over the cell's molecules. The change of work function is that of the vacuum level over the face, against that under the slab.", "layers": [{"molecules_per_nm²": 4.63, "area_per_molecule_Å²": 21.6, "molecules_in_the_cell": 1, "k_points": "10×10", "energy_of_the_equation_per_molecule_eV": {"rev-vdW-DF2": -2.01, "r²SCAN+rVV10": -2.39, "optB88-vdW": -2.63, "BEEF-vdW": -1.35}, "energy_per_area_in_rev-vdW-DF2_eV_per_nm²": -9.3, "change_of_work_function_eV": {"rev-vdW-DF2": 0.77, "r²SCAN+rVV10": 0.84, "optB88-vdW": 0.78, "BEEF-vdW": 1.0}, "work_function_of_the_clean_slab_eV": {"rev-vdW-DF2": 4.77, "r²SCAN+rVV10": 4.53, "optB88-vdW": 4.8, "BEEF-vdW": 4.65}, "tilt_of_each_tail_degrees": [37], "thickness_Å": 16.6, "gauche_bonds_within_the_cell's_tails": 0, "each_molecule's_bonds_to_the_face_Å": ["O–Ag 2.26, O–Ag 2.41, O–Ag 2.53"], "packings_relaxed_with_the_potential": 220, "DFT's_other_packings_above_it_eV_per_molecule": [0.0, 0.05, 0.05]}, {"molecules_per_nm²": 3.97, "area_per_molecule_Å²": 25.2, "molecules_in_the_cell": 2, "k_points": "4×9", "energy_of_the_equation_per_molecule_eV": {"rev-vdW-DF2": -2.09, "r²SCAN+rVV10": -2.42, "optB88-vdW": -2.68, "BEEF-vdW": -1.6}, "energy_per_area_in_rev-vdW-DF2_eV_per_nm²": -8.3, "change_of_work_function_eV": {"rev-vdW-DF2": 0.63, "r²SCAN+rVV10": 0.69, "optB88-vdW": 0.66, "BEEF-vdW": 0.83}, "work_function_of_the_clean_slab_eV": {"rev-vdW-DF2": 4.8, "r²SCAN+rVV10": 4.55, "optB88-vdW": 4.81, "BEEF-vdW": 4.67}, "tilt_of_each_tail_degrees": [45, 43], "thickness_Å": 15.3, "gauche_bonds_within_the_cell's_tails": 0, "each_molecule's_bonds_to_the_face_Å": ["O–Ag 2.34, O–Ag 2.38, O–Ag 2.42, O–Ag 2.46", "O–Ag 2.33, O–Ag 2.37"], "packings_relaxed_with_the_potential": 240, "DFT's_other_packings_above_it_eV_per_molecule": [0.0, 0.1, 0.1, 0.13]}, {"molecules_per_nm²": 3.47, "area_per_molecule_Å²": 28.8, "molecules_in_the_cell": 1, "k_points": "7×8", "energy_of_the_equation_per_molecule_eV": {"rev-vdW-DF2": -2.02, "r²SCAN+rVV10": -2.31, "optB88-vdW": -2.59, "BEEF-vdW": -1.63}, "energy_per_area_in_rev-vdW-DF2_eV_per_nm²": -7.0, "change_of_work_function_eV": {"rev-vdW-DF2": 0.66, "r²SCAN+rVV10": 0.72, "optB88-vdW": 0.69, "BEEF-vdW": 0.85}, "work_function_of_the_clean_slab_eV": {"rev-vdW-DF2": 4.81, "r²SCAN+rVV10": 4.56, "optB88-vdW": 4.82, "BEEF-vdW": 4.68}, "tilt_of_each_tail_degrees": [51], "thickness_Å": 13.9, "gauche_bonds_within_the_cell's_tails": 0, "each_molecule's_bonds_to_the_face_Å": ["O–Ag 2.32, O–Ag 2.40, O–Ag 2.43"], "packings_relaxed_with_the_potential": 236, "DFT's_other_packings_above_it_eV_per_molecule": [0.0, 0.17]}], "between_the_densities": {"molecules_per_nm²_with_the_lowest_energy_per_molecule": {"rev-vdW-DF2": 3.97, "r²SCAN+rVV10": 3.97, "optB88-vdW": 3.97, "BEEF-vdW": 3.47}, "one_density_is_within_0.05_eV_of_the_lowest_in_every_method": true, "energy_of_each_added_molecule_eV": {"from 3.47 to 3.97 per nm²": {"rev-vdW-DF2": -2.6, "r²SCAN+rVV10": -3.2, "optB88-vdW": -3.3, "BEEF-vdW": -1.4}, "from 3.97 to 4.63 per nm²": {"rev-vdW-DF2": -1.5, "r²SCAN+rVV10": -2.2, "optB88-vdW": -2.3, "BEEF-vdW": 0.2}}, "note": "An added molecule's energy is a small difference between two layers, which magnifies their errors several times."}, "structure_of_one_layer": {"molecules_per_nm²": 3.97, "cell_Å": [[-10.089, -2.496, 0.0], [0.0, -4.993, 0.0], [0.0, 0.0, 42.0]], "atoms_Å": ["Ag -2.88 -3.33 1.00 held", "Ag -1.44 -4.16 3.35 held", "Ag -0.03 -5.00 5.72", "Ag -8.69 -3.33 8.05", "Ag 0.00 -3.33 1.00 held", "Ag -8.65 -6.66 3.35 held", "Ag -7.24 -2.51 5.72", "Ag -5.79 -3.36 8.09", "Ag -1.44 -0.83 1.00 held", "Ag 0.00 -1.66 3.35 held", "Ag -8.67 -5.01 5.75", "Ag -7.23 -5.84 8.09", "Ag -7.21 -5.82 1.00 held", "Ag -5.77 -1.66 3.35 held", "Ag -4.36 -2.51 5.73", "Ag -2.95 -3.37 8.03", "Ag -8.65 -3.33 1.00 held", "Ag -7.21 -4.16 3.35 held", "Ag -5.79 -5.02 5.75", "Ag -4.38 -5.86 8.12", "Ag -5.77 -3.33 1.00 held", "Ag -4.32 -4.16 3.35 held", "Ag -2.92 -5.00 5.70", "Ag -1.47 -0.80 7.99", "Ag -4.32 -5.82 1.00 held", "Ag -2.88 -1.66 3.35 held", "Ag -1.47 -2.51 5.70", "Ag -0.01 -3.31 8.08", "O -11.53 -5.52 9.90", "P -12.18 -4.44 10.79", "O -12.99 -3.40 9.99", "O -11.07 -3.71 11.67", "C -13.24 -5.27 11.99", "C -14.31 -4.42 12.67", "C -13.83 -3.46 13.76", "C -15.01 -2.75 14.42", "C -14.64 -1.79 15.56", "C -15.87 -1.17 16.21", "C -15.54 -0.22 17.37", "C -16.79 0.37 18.03", "C -16.48 1.29 19.21", "C -17.73 1.83 19.90", "C -17.39 2.71 21.10", "C -18.60 3.20 21.85", "F -18.27 4.03 22.88", "F -19.47 3.91 21.04", "F -19.33 2.18 22.39", "H -10.27 -3.38 11.13", "H -12.57 -5.75 12.73", "H -13.71 -6.09 11.41", "H -14.86 -3.85 11.89", "H -15.05 -5.11 13.12", "H -13.25 -4.02 14.52", "H -13.12 -2.73 13.33", "H -15.70 -3.52 14.83", "H -15.58 -2.21 13.65", "H -13.97 -1.00 15.17", "H -14.05 -2.34 16.32", "H -16.46 -0.62 15.45", "H -16.53 -1.97 16.58", "H -14.90 0.60 17.01", "H -14.95 -0.76 18.13", "H -17.45 -0.46 18.37", "H -17.38 0.93 17.28", "H -15.84 2.13 18.87", "H -15.87 0.73 19.96", "H -18.33 2.42 19.17", "H -18.37 1.00 20.22", "H -16.81 3.60 20.80", "H -16.77 2.16 21.83", "O -8.95 -2.96 10.33", "P -7.67 -2.43 11.00", "O -7.13 -1.11 10.45", "O -6.50 -3.52 10.81", "C -7.96 -2.25 12.77", "C -9.10 -1.29 13.10", "C -9.07 -0.87 14.57", "C -10.23 0.04 14.98", "C -10.08 0.59 16.40", "C -11.21 1.51 16.83", "C -11.00 2.08 18.23", "C -12.12 3.01 18.70", "C -11.88 3.57 20.10", "C -13.01 4.46 20.60", "C -12.80 4.88 22.05", "C -13.94 5.69 22.61", "F -13.74 6.07 23.90", "F -14.16 6.85 21.89", "F -15.14 5.01 22.58", "H -6.81 -4.49 10.78", "H -7.01 -1.89 13.20", "H -8.14 -3.26 13.20", "H -9.04 -0.39 12.46", "H -10.07 -1.76 12.87", "H -9.06 -1.77 15.22", "H -8.11 -0.34 14.78", "H -11.18 -0.52 14.89", "H -10.31 0.88 14.26", "H -9.12 1.13 16.47", "H -10.00 -0.26 17.11", "H -11.32 2.33 16.10", "H -12.17 0.95 16.80", "H -10.04 2.63 18.26", "H -10.89 1.25 18.95", "H -13.08 2.45 18.69", "H -12.25 3.84 17.98", "H -10.93 4.13 20.12", "H -11.75 2.73 20.81", "H -13.09 5.36 19.95", "H -13.97 3.92 20.51", "H -11.89 5.49 22.17", "H -12.70 4.00 22.70"]}, "run_times": ["rev-vdW-DF2 relaxation of a molecule in VASP, with the learned potential PET-MAD-S choosing the steps, 4 runs (43 atoms): 434 to 1,027 s each on 32 vCPUs (AMD EPYC).", "single points of a molecule in VASP, in rev-vdW-DF2, optB88-vdW, BEEF-vdW (43 atoms): 532 s on 32 vCPUs (AMD EPYC).", "single points of a molecule in VASP, in r²SCAN+rVV10 (43 atoms): 418 s on 32 vCPUs (AMD EPYC).", "rev-vdW-DF2 relaxation of a molecule in VASP, with the learned potential PET-MAD-S choosing the steps (2 atoms): 160 s on 8 vCPUs (AMD EPYC).", "single points of a molecule in VASP, in rev-vdW-DF2, optB88-vdW, BEEF-vdW (2 atoms): 206 s on 8 vCPUs (AMD EPYC).", "single points of a molecule in VASP, in r²SCAN+rVV10 (2 atoms): 183 s on 8 vCPUs (AMD EPYC).", "search over packings with the learned potential PET-MAD-S and D3, 12 runs (24 to 58 atoms): 135 to 584 s each on 16 vCPUs (AMD EPYC, Intel Xeon).", "rev-vdW-DF2 relaxation in VASP, with the learned potential PET-MAD-S choosing the steps, 12 runs (54 to 112 atoms): 1,010 to 4,005 s each on 32 vCPUs (AMD EPYC, Intel Xeon).", "rev-vdW-DF2 relaxation in VASP, with the learned potential PET-MAD-S choosing the steps, 6 runs (12 to 28 atoms): 308 to 914 s each on 16 vCPUs (AMD EPYC, Intel Xeon).", "single points in VASP, in rev-vdW-DF2, optB88-vdW, BEEF-vdW, 3 runs (54 to 112 atoms): 1,084 to 1,880 s each on 32 vCPUs (AMD EPYC, Intel Xeon).", "single points in VASP, in r²SCAN+rVV10, 6 runs (12 to 112 atoms): 882 to 4,955 s each on 32 vCPUs (AMD EPYC, Intel Xeon).", "single points in VASP, in rev-vdW-DF2, with spin, 3 runs (54 to 112 atoms): 517 to 758 s each on 32 vCPUs (AMD EPYC, Intel Xeon).", "single points in VASP, in rev-vdW-DF2, optB88-vdW, BEEF-vdW, 3 runs (12 to 28 atoms): 939 to 2,211 s each on 16 vCPUs (AMD EPYC).", "search over packings with the learned potential PET-MAD-S and D3, 6 runs (52 to 112 atoms): 248 to 807 s each on 32 vCPUs (AMD EPYC, Intel Xeon)."]}